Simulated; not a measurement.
{"property": "nucleation of a metal on a surface: a small cluster", "metal": "Mn", "atoms": 3, "substrate": "Mo(110), with half a layer of O in threefold hollows (2×1)", "series": ["Mn clusters on Mo(110), with half a layer of O in threefold hollows (2×1), by the number of atoms", "Clusters of 3 atoms on Mo(110), with half a layer of O in threefold hollows (2×1), by the metal", "Clusters of 3 Mn atoms, by the substrate"], "slab": "The slab was cut from the bulk crystal, with 4 atomic layers. The lowest 2 are held at the bulk's places. Its cell has 72 atoms. The pattern of O is borrowed from W(110).", "method": "Plane-wave PAW DFT, with a dipole correction, a 3×3 k-mesh and 0.15 eV of Gaussian smearing, from which the energies are extrapolated to none. r²SCAN+rVV10 (cutoff 570 eV) chose the structures. RPBE (510 eV) and PBEsol (510 eV) relaxed those again wherever they give a value, with no wider search. All are on r²SCAN+rVV10's lattice. In the DFT code each final energy had a search for lower electronic states with collinear spins, which doesn't try every magnetic order. There is no spin–orbit, zero-point or thermal term, and no vibrations were calculated. The free atom is in each method's lowest state, which needn't be the real atom's.", "search": "The learned potentials PET-MAD-S v1.6.0 and PET-OMat-S v1.0.0 (with D3) and a third one relaxed 530 random, grown and altered starts, and any that split or came within 4.3 Å of its periodic image was dropped. r²SCAN+rVV10 at 450 eV on a 2×2 k-mesh shifted off Γ began to relax 9 of their low structures, and went on with 4, of which 1 had the full settings. A potential also chose some of the relaxations' steps, but every structure here ends on DFT's own forces (at most 0.06 eV/Å, or 0.08 in the other relaxed methods). In RPBE the lone adatom is a lower one, at another site or spin than the one that is printed, from a separate search for its diffusion in the same cell. The clusters had no such search, so that is left out of the agreement on the binding's sign.", "definitions": "On the learned potentials most of this metal's clusters break bonds of this surface, so flat and heaped ones aren't compared. The energies are of the lowest structure that was met by relaxing clusters onto the surface, and include any reaction, so the binding against free atoms is only a lower bound. A positive binding is a gain.", "known_errors": "This method missed our own marks against measurements. In r²SCAN+rVV10, dimers' binding on metals had a median error of 47% (0.09 eV; always guessing the measured median gives 34%), too strong in 6 of 14, with the right sign in 10 of 11 changes over 0.1 eV. Lone atoms' binding, nearly all on metals, had a median error of 26% (0.53 eV; always guessing the measured median gives 15%), too strong in 21 of 26, with the right sign in 48 of 62 changes over 0.1 eV. Whether the flat cluster of six is the lower gave the observed wetting in 50 of 59 pairs, and wrongly said 'wets' in 9 and 'does not wet' in 0, while guessing that metals alone are wetted gets 50. No nitride, silica or passivated face was among these. A search of twice the effort from another seed, on 5 random pairs of this sort, ended over 0.1 eV lower for 3 of 10 structures and as much higher for 1 (by at most 0.6 eV, or 4% of that one's binding against free atoms).", "doubts": ["Some of these results are doubtful; see the notes after them."], "energies_eV": {"binding per atom, against lone adatoms": {"r²SCAN+rVV10": 0.55, "RPBE": 0.71, "PBEsol": 0.87}, "binding per atom, against free atoms": {"r²SCAN+rVV10": 3.28, "RPBE": 2.81, "PBEsol": 3.83}}, "agreement_on_the_sign": {"binding per atom, against lone adatoms": "all 2 methods agree"}, "structures_in_r²SCAN+rVV10": {"surface_cell_ang": [[10.89, 0.0], [-3.63, 10.27]], "lowest": {"shape": "planar", "distances_between_neighbours_ang": [2.67, 2.71, 3.16], "each_atom's_nearest_in_the_slab_ang": ["O 1.85, O 1.86", "O 1.92, O 1.92", "O 1.91, O 1.94"], "heights_over_the_clean_slab's_highest_atom_but_H_ang": [1.1, 1.07, 1.15], "slab_bonds_parted": {"Mo–O": 3}, "largest_move_of_a_slab_atom_but_H_ang": 2.68, "bader_charge_e": 2.76, "atoms'_Hirshfeld_moments_muB": [3.6, -4.0, -4.1], "moment_of_the_cell_muB": -4.2, "work_function_eV": 4.08, "binding_within_the_cluster_lifted_off_and_frozen_eV": 1.87, "binding_of_that_frozen_cluster_to_the_slab_eV": 7.98, "distance_to_its_periodic_image_ang": 8.2, "atoms_from_its_middle_ang": ["Mn 1.19 -0.83 -0.01", "Mn 0.32 1.70 -0.04", "Mn -1.51 -0.87 0.04"], "nearest_slab_atoms_ang": ["O 2.53 -1.70 -0.93", "O -0.13 0.10 0.92", "O 0.65 3.35 -0.96", "O -2.97 -1.69 -0.93", "Mo -2.61 -0.06 -2.29", "Mo -0.86 2.59 -2.32", "Mo 0.00 0.00 -2.32", "Mo 0.90 -2.51 -2.25", "Mo 2.84 -0.01 -2.23", "Mo -1.66 -2.67 -2.23", "Mo 1.99 2.50 -2.31", "O -3.99 0.88 -1.10"]}}, "lone_adatom": {"binding_against_the_free_atom_eV": {"r²SCAN+rVV10": 2.74, "RPBE": 2.11, "PBEsol": 2.97}, "in_r²SCAN+rVV10": {"each_atom's_nearest_in_the_slab_ang": ["O 2.02, O 2.07"], "heights_over_the_clean_slab's_highest_atom_but_H_ang": [1.05], "largest_move_of_a_slab_atom_but_H_ang": 0.17, "bader_charge_e": 0.86, "atoms'_Hirshfeld_moments_muB": [4.6], "moment_of_the_cell_muB": 4.3, "work_function_eV": 4.4}}, "free_atom's_unpaired_electrons": {"r²SCAN+rVV10": 5.0, "RPBE": 5.0, "PBEsol": 5.0}, "clean_slab_in_r²SCAN+rVV10": {"work_function_eV": 5.16}, "other_runs": "Those of the lone adatom, the clean slab and the other references are in this pair's record of two atoms, and each smaller cluster's in its own.", "notes_on_the_results": {"doubts": ["On the learned potentials, bonds of the slab parted under 94% of the clusters of four that were let down on it. Such structures are many, so a lower one may well have been missed, for the lone adatom too."]}, "run_times": ["relaxations with a learned potential, and not DFT, 2 runs (75 atoms): 7 to 17 s each on one shared H100.", "search for a cluster's structures on the learned potential PET-MAD-S v1.6.0 (75 atoms): 563 s on 8 vCPUs (Intel Xeon).", "search for a cluster's structures on the learned potential PET-OMat-S v1.0.0 (75 atoms): 1,475 s on 8 vCPUs (AMD EPYC).", "r²SCAN+rVV10 points of a first look at a cluster, in the DFT code, 4 runs (75 atoms): 16 to 23 s each on one H100.", "r²SCAN+rVV10 points of a first look at a cluster (first steps chosen on PET-MAD-S v1.6.0, corrected to them), in the DFT code, 4 runs (75 atoms): 25 to 26 s each on one H100.", "r²SCAN+rVV10 points of a first look at a cluster (first steps chosen on PET-OMat-S v1.0.0, corrected to them), in the DFT code (75 atoms): 23 s on one H100.", "r²SCAN+rVV10 points that relax a cluster (first steps chosen on PET-MAD-S v1.6.0, corrected to them), in the DFT code, 3 runs (75 atoms): 35 to 38 s each on one H100.", "r²SCAN+rVV10 points that relax a cluster, in the DFT code (75 atoms): 14 s on one H100.", "r²SCAN+rVV10 points that relax a cluster, with the search for lower states (first steps chosen on PET-MAD-S v1.6.0, corrected to them), in the DFT code (75 atoms): 95 s on one H100.", "RPBE points that relax a cluster, with the search for lower states (first steps chosen on PET-MAD-S v1.6.0, corrected to them), in the DFT code (75 atoms): 73 s on one H100.", "PBEsol points that relax a cluster, with the search for lower states (first steps chosen on PET-MAD-S v1.6.0, corrected to them), in the DFT code (75 atoms): 97 s on one H100.", "r²SCAN+rVV10 single points of a cluster lifted off its slab, with the search for lower states, in the DFT code (3 atoms): 13 s on one H100."]}